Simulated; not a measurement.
{"formula": "Ac2O2Se", "space_group": "P-3m1", "property": "elastic stiffness", "method": {"name": "r²SCAN, from the stresses under strains of about 1% with the atoms relaxed, at 0 K", "program": "dft", "known_error": "In our tests of r²SCAN on semiconductors and insulators without moments, the bulk modulus was typically 6% from the measured one (167 crystals), and the shear modulus 4%, mostly too high (57)."}, "notes": ["The constants are the independent ones, in Voigt's notation, with x along a and y in the plane of a and b.", "The first three moduli are a polycrystal's, as Hill's means of Reuss's and Voigt's bounds, and they give the sound speeds and the Debye temperature. The hydrostatic bulk modulus is a single crystal's, in the limit of zero pressure. The minimum conductivity is Cahill's estimate of what vibrations alone would carry in the same solid fully disordered, at high temperature, and isn't the crystal's.", "An elastically stable crystal can still have unstable vibrations.", "The values leave out spin–orbit coupling.", "The remaining notes are on the crystal's structure and ground state.", "The gap in r²SCAN is typically 20 to 30% too narrow, by our tests.", "With spin–orbit coupling a gap in r²SCAN is usually too narrow, so it needn't be nearer the real one than the gap without."], "caution": "The crystal's structure or ground state is in some doubt; see the notes after the results.", "structure": {"cell": {"a": 4.244, "c": 7.423}, "sites": [["Ac", "2d", "1/3", "2/3", 0.2869], ["O", "2d", "1/3", "2/3", 0.6232], ["Se", "1a", 0, 0, 0]], "relaxed_in": "r²SCAN", "starting_structure": "a guess, made by putting other elements into another crystal's structure, and relaxing or resizing it with learned potentials"}, "values": {"bulk_modulus_GPa": 88.5, "shear_modulus_GPa": 45.8, "young_modulus_GPa": 117, "poisson_ratio": 0.28, "elastically_stable": true, "elastic_constants_GPa": {"C11": 142, "C12": 63.2, "C13": 59.0, "C33": 150, "C44": 55.0, "C14": -7.6}, "density_g_per_cm3": 8.1, "hydrostatic_bulk_modulus_GPa": 88.5, "bulk_modulus_bounds_GPa": [88.5, 88.5], "shear_modulus_bounds_GPa": [44.8, 46.8], "universal_anisotropy_index": 0.22, "bulk_over_shear_modulus": 1.93, "young_moduli_along_x_y_z_GPa": [104, 104, 116], "linear_compressibilities_along_x_y_z_per_TPa": [3.81, 3.81, 3.67], "longitudinal_sound_speed_km_per_s": 4.3, "transverse_sound_speed_km_per_s": 2.38, "mean_sound_speed_km_per_s": 2.65, "debye_temperature_K": 277, "minimum_lattice_thermal_conductivity_W_per_m_K": 0.62}, "ground_state": {"method": "r²SCAN", "program": "dft", "energy_above_hull_meV_per_atom": 8, "magnetic_order": "none"}, "notes_on_the_results": {"notes": ["The remaining notes are on the crystal's structure and ground state.", "The crystal lies 8 meV per atom above another structure of this formula, one from our own calculations in space group I4/mmm."]}, "run_times": {"this_property": ["r²SCAN relaxation in a fixed cell for the elastic constants, 4 runs (5 atoms, 196 k-points): from 63 s (4 steps) to 76 s (5 steps) on 4 vCPUs (Intel Xeon), summing to 4.8 min."]}}